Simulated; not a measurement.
{"formula": "KSr(NH2)3", "space_group": "P2_1/c", "property": "effective masses", "method": {"name": "r²SCAN without spin–orbit coupling or phonons, as the bare bands' conductivity masses, averaged over each edge's carriers at 300 K", "program": "The DFT code and BoltzTraP2 26.3.1", "known_error": "In our tests against HSE06 with spin–orbit coupling, r²SCAN's mean masses were 8% off for the electrons of 12 semiconductors and 13% off for the holes of nine, which were mostly too light."}, "notes": ["A carrier's mass is the harmonic mean over directions.", "The distance to the next band is the least at one k-point, among the states within 0.1 eV of the edge.", "Coordinates of k are in the reciprocal axes of the conventional cell.", "The remaining notes are on the crystal's structure and ground state.", "The gap in r²SCAN is typically 20 to 30% too narrow, by our tests."], "values": {"electron_mass_mₑ": 0.47, "electron_masses_by_direction_mₑ": {"at 8° from the normal to the ab plane": 0.41, "at 8° from a": 0.51, "along b": 0.52}, "electron_density_of_states_mass_mₑ": 0.47, "effective_density_of_conduction_states_at_300_K_per_cm3": 8e+18, "conduction_bottom_at": "Γ", "distance_to_the_next_conduction_band_eV": 0.99, "hole_mass_mₑ": 2.3, "hole_masses_by_direction_mₑ": {"at 2° from c": 1.0, "along b": 4.3, "at 2° from the normal to the bc plane": 12}, "hole_density_of_states_mass_mₑ": 3.3, "effective_density_of_valence_states_at_300_K_per_cm3": 1.5e+20, "valence_top_at": "zone-boundary point k = (0.5, 0, 0)", "distance_to_the_next_valence_band_eV": 0.0}, "structure": {"cell": {"a": 6.808, "b": 11.582, "c": 7.097, "beta": 109.45}, "sites": [["K", "4e", 0.2384, 0.0832, 0.111], ["Sr", "4e", 0.3575, 0.7388, 0.5892], ["N", "4e", 0.1057, 0.6518, 0.7574], ["N", "4e", 0.3114, 0.5823, 0.3154], ["N", "4e", 0.3623, 0.1749, 0.5449], ["H", "4e", 0.0685, 0.5843, 0.8317], ["H", "4e", 0.0256, 0.2019, 0.7768], ["H", "4e", 0.1562, 0.5851, 0.2322], ["H", "4e", 0.2138, 0.1682, 0.5478], ["H", "4e", 0.3479, 0.5002, 0.2863], ["H", "4e", 0.4064, 0.09, 0.5546]], "relaxed_in": "r²SCAN", "starting_structure": "a guess, made by putting other elements into another crystal's structure, and relaxing or resizing it with learned potentials"}, "ground_state": {"method": "r²SCAN", "program": "dft", "energy_above_hull_meV_per_atom": 0, "magnetic_order": "none"}, "run_times": {"this_property": ["r²SCAN single point with band energies, 5 runs (44 atoms, 18 k-points): from 15 s (bands at 38 k-points) to 60 s (bands at 320 k-points) on 16 vCPUs, summing to 3.2 min.", "BoltzTraP2, band interpolation and Boltzmann transport (44 atoms, 8 bands, 460 irreducible k-points): 5 s on 4 vCPUs (Intel Xeon).", "Together these used 51 vCPU-minutes."]}}